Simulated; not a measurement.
{"subject": "Segregation of C to the Σ5 (001) twist boundary of Mo (bcc)", "series": ["Guests at the Σ5 (001) twist boundary of Mo (bcc), in which the guest changes", "C at the grain boundaries of Mo (bcc), in which the boundary changes", "C at the Σ5 (001) twist boundary of bcc metals, in which the host changes"], "method": "Plane-wave PAW r²SCAN, at a cutoff of 450 eV, with no spin–orbit coupling, zero-point energy or entropy. The periodic cell has 164 sites and one guest for every 0.99 nm² of the boundary, 10.0 Å from its images. Its size is fixed, and its second boundary, whose atoms are held, is 13.1 Å away. The learned potential PET-MAD proposed forms at the boundary from 200 starts. r²SCAN relaxed 19 of those forms, mostly the likeliest to be lowest. The perfect crystal, in a cell of 128 sites, was searched likewise. The starts had the guest both on sites and in holes, and an atom that it replaces goes to the perfect crystal. The boundary has more symmetry than the whole cell, so some of the forms that were relaxed may be near copies. Only the lowest of any that match is listed. A guest beside a vacancy wasn't tried, and a large one may lie lower there. Relaxations ran to 0.015 eV/Å, looser than the program's default, on 4 k-points with a Gaussian smearing of 0.25 eV. Each energy is a single point on 22 k-points, at a smearing of 0.15 eV, with a search for lower electronic states, extrapolated to no smearing. In those the program solves a few k-points and interpolates to the rest, which isn't its default, and the search's trials take a coarser mesh. The other cells' meshes are about as dense. The other methods are such single points on r²SCAN's lowest structures, scaled to their own volume of Mo: PBEsol (390 eV, lengths × 0.9932) and RPBE (390 eV, lengths × 1.008). Neighbours are an element's atoms up to 1.25 times as far as its nearest. A segregation energy is a form's energy less that of the guest's lowest form in the perfect crystal, so a negative one means that the boundary binds it. Whether the guest would dissolve or precipitate isn't tested.", "known_errors": "In our tests on 14 cases in metals, twice the area moved the lowest segregation energy by 0.04 eV on average (6% of the mean size, and at most 0.20 eV), and the change in the work of separation by 0.05 eV on average (5% of the mean size, and at most 0.39 eV). Harder searches on other potentials found a form over 0.05 eV lower, in the bulk or at the boundary, in none of 40 random cases, and on the faces in 1 of 40.", "lab_check": "This sort missed its lab check, of segregation energies in metals. Differences between guests' enthalpies in one metal were off by 0.43 eV, or 139% of their measured size. The median of three of our higher-energy boundaries stood for a polycrystal. Ours is the lowest site's energy at 0 K, while a measurement is made hot, and averages over many sites.", "clean_boundary": {"method": "r²SCAN", "crystal": "bcc", "sigma": 5, "disorientation_deg": 36.87, "energy_J_m2": 2.285, "excess_volume_A": 0.18, "work_of_separation_J_m2": 4.71, "roomiest_hole_radius_A": 2.09, "roomiest_hole_radius_in_the_bulk_A": 1.76, "repeat_in_coincidence_cells": 1, "found_by": "A search of 1,030 trials on interatomic potentials, ranked by the learned PET-MAD, varied the grains' slide, the boundary's number of atoms and its repeat, at the crystal's composition. r²SCAN relaxed the lowest candidates, and this is the lowest of those that ended soundly, or the simplest that ties with it. Another form lies within 3% of its energy."}, "in_the_perfect_crystal": [{"form": "interstitial", "r²SCAN": {"nearest_site_of_the_clean_cell_A": 1.58, "guest_to_neighbours_A": {"Mo": [1.94, 1.94, 2.18, 2.18, 2.18, 2.18]}, "guest_Voronoi_volume_A3": 9.2, "largest_move_of_the_host_A": 0.37, "guest_Bader_charge_e": -1.55}}, {"form": "in place of Mo", "r²SCAN": {"site_without_the_guest": {"neighbours": "14 Mo at a mean 2.91 Å", "Voronoi_volume_A3": 15.6}, "guest_off_that_site_A": 1.31, "guest_to_neighbours_A": {"Mo": [2.12, 2.12, 2.12, 2.12, 2.12]}, "guest_Voronoi_volume_A3": 13.0, "largest_move_of_the_host_A": 0.28, "guest_Bader_charge_e": -1.35, "above_the_lowest_eV": 1.39}}], "at_the_boundary": [{"form": "interstitial, 0.3 Å from the plane", "r²SCAN": {"nearest_site_of_the_clean_cell_A": 1.84, "guest_to_neighbours_A": {"Mo": [2.12, 2.12, 2.21, 2.22, 2.23, 2.3, 2.3]}, "guest_Voronoi_volume_A3": 10.1, "largest_move_of_the_host_A": 0.31, "guest_Bader_charge_e": -1.51, "segregation_energy_eV": -2.97}}, {"form": "interstitial, 1.3 Å from the plane", "r²SCAN": {"nearest_site_of_the_clean_cell_A": 2.06, "guest_to_neighbours_A": {"Mo": [2.1, 2.11, 2.21, 2.23, 2.23, 2.32, 2.33]}, "guest_Voronoi_volume_A3": 10.0, "largest_move_of_the_host_A": 0.13, "guest_Bader_charge_e": -1.52, "segregation_energy_eV": -2.45}}, {"form": "interstitial, 1.9 Å from the plane", "r²SCAN": {"nearest_site_of_the_clean_cell_A": 1.78, "guest_to_neighbours_A": {"Mo": [2.07, 2.08, 2.1, 2.1, 2.13, 2.13]}, "guest_Voronoi_volume_A3": 9.5, "largest_move_of_the_host_A": 0.39, "guest_Bader_charge_e": -1.54, "segregation_energy_eV": -2.11}}, {"form": "interstitial, 1.3 Å from the plane", "r²SCAN": {"nearest_site_of_the_clean_cell_A": 1.55, "guest_to_neighbours_A": {"Mo": [2.08, 2.09, 2.11, 2.15, 2.24, 2.47, 2.55]}, "guest_Voronoi_volume_A3": 10.3, "largest_move_of_the_host_A": 0.57, "guest_Bader_charge_e": -1.47, "segregation_energy_eV": -2.06}}, {"form": "interstitial, on the plane", "r²SCAN": {"nearest_site_of_the_clean_cell_A": 1.74, "guest_to_neighbours_A": {"Mo": [2.03, 2.03, 2.28, 2.29, 2.31, 2.31, 2.33]}, "guest_Voronoi_volume_A3": 10.1, "largest_move_of_the_host_A": 0.3, "guest_Bader_charge_e": -1.54, "segregation_energy_eV": -1.82}}, {"form": "interstitial, 1.8 Å from the plane", "r²SCAN": {"nearest_site_of_the_clean_cell_A": 1.5, "guest_to_neighbours_A": {"Mo": [2.02, 2.07, 2.07, 2.12, 2.22, 2.29]}, "guest_Voronoi_volume_A3": 10.0, "largest_move_of_the_host_A": 0.67, "guest_Bader_charge_e": -1.53, "segregation_energy_eV": -1.74}}, {"form": "interstitial, 1.8 Å from the plane", "r²SCAN": {"nearest_site_of_the_clean_cell_A": 1.41, "guest_to_neighbours_A": {"Mo": [2.03, 2.08, 2.17, 2.23, 2.23, 2.26]}, "guest_Voronoi_volume_A3": 10.5, "largest_move_of_the_host_A": 0.8, "guest_Bader_charge_e": -1.49, "segregation_energy_eV": -1.49}}, {"form": "interstitial, 3.1 Å from the plane", "r²SCAN": {"nearest_site_of_the_clean_cell_A": 1.39, "guest_to_neighbours_A": {"Mo": [2.05, 2.08, 2.14, 2.16, 2.17, 2.23]}, "guest_Voronoi_volume_A3": 10.2, "largest_move_of_the_host_A": 0.76, "guest_Bader_charge_e": -1.5, "segregation_energy_eV": -1.47}}, {"form": "interstitial, 0.4 Å from the plane", "r²SCAN": {"nearest_site_of_the_clean_cell_A": 1.52, "guest_to_neighbours_A": {"Mo": [2.0, 2.02, 2.16, 2.21, 2.3, 2.31]}, "guest_Voronoi_volume_A3": 10.7, "largest_move_of_the_host_A": 0.49, "guest_Bader_charge_e": -1.46, "segregation_energy_eV": -1.33}}, {"form": "interstitial, 0.4 Å from the plane", "r²SCAN": {"nearest_site_of_the_clean_cell_A": 1.38, "guest_to_neighbours_A": {"Mo": [2.01, 2.03, 2.14, 2.16, 2.26, 2.35]}, "guest_Voronoi_volume_A3": 10.5, "largest_move_of_the_host_A": 0.66, "guest_Bader_charge_e": -1.46, "segregation_energy_eV": -1.14}}, {"form": "interstitial, 3.1 Å from the plane", "r²SCAN": {"nearest_site_of_the_clean_cell_A": 1.22, "guest_to_neighbours_A": {"Mo": [2.06, 2.08, 2.14, 2.18, 2.19, 2.23]}, "guest_Voronoi_volume_A3": 10.3, "largest_move_of_the_host_A": 1.04, "guest_Bader_charge_e": -1.5, "segregation_energy_eV": -1.03}}], "lowest_form": {"segregation_energy_eV": {"r²SCAN": -2.97, "PBEsol": -2.89, "RPBE": -2.69}, "agreement": "The methods agree on the sign. In r²SCAN, PBEsol and RPBE the boundary binds the guest. They span 0.28 eV, or 9% of the largest."}, "cohesion": {"method": "The cell is parted at the weakest cut that was found for the clean boundary (others may be as weak) by 13 Å of vacuum, with a dipole correction, and relaxed. The change in the work of separation is the guest's energy on the faces less that in its lowest form at the boundary (Rice and Wang's measure), so a positive one strengthens it and a negative one embrittles it. This is ideal brittle parting, with no plasticity, and it matters only as far as the guest gathers there. r²SCAN relaxed 5 of the potential's forms on the faces. Places that would also send a loosely bound Mo atom of the face to the perfect crystal aren't counted.", "lab_check": "This sort passed its lab check, of the sign of a guest's effect on cohesion in metals. Most of those measurements are loose, and the size of the change is unchecked.", "doubts": ["Some of these results are doubtful; see the notes after them."], "with_the_guest_in_its_lowest_form_on_or_just_under_either_face": {"form": "added, 0.6 Å beyond the outermost plane of a face", "r²SCAN": {"guest_to_neighbours_A": {"Mo": [2.14, 2.14, 2.15, 2.16, 2.21]}, "largest_move_of_the_host_A": 0.28, "guest_Bader_charge_e": -1.4, "change_in_work_function_eV": -0.08, "segregation_energy_eV": -2.77}, "change_in_work_of_separation_eV_per_guest": {"r²SCAN": 0.21, "PBEsol": 0.07, "RPBE": 0.06}, "at_this_coverage": {"r²SCAN": {"J_m2": 0.03, "percent_of_the_clean_work": 0.7}}, "agreement": "The methods agree on the sign. In r²SCAN, PBEsol and RPBE it raises the work of separation of the boundary. They span 0.15 eV, or 71% of the largest."}, "with_the_guest_left_where_that_cut_finds_it": {"form": "added, 0.6 Å beyond the outermost plane of a face", "r²SCAN": {"guest_to_neighbours_A": {"Mo": [2.13, 2.14, 2.15, 2.16, 2.2]}, "largest_move_of_the_host_A": 0.31, "guest_Bader_charge_e": -1.4, "change_in_work_function_eV": -0.08, "segregation_energy_eV": -2.74}, "change_in_work_of_separation_eV_per_guest": {"r²SCAN": 0.23, "PBEsol": 0.09, "RPBE": 0.08}, "at_this_coverage": {"r²SCAN": {"J_m2": 0.04, "percent_of_the_clean_work": 0.8}}, "agreement": "The methods agree on the sign. In r²SCAN, PBEsol and RPBE it raises the work of this parting, which isn't the easiest. They span 0.15 eV, or 65% of the largest."}, "notes_on_the_results": {"doubts": ["The host's moves on the faces count from a stored cell, which moves by up to 0.5 Å with no guest."]}}, "structure": {"about": "The lowest form at the boundary, relaxed in r²SCAN, in Å, from the guest outwards. The boundary is normal to z.", "cell": [[9.964, 0.0, 0.0], [0.0, 9.964, 0.0], [-1.984, 1.984, 26.197]], "atoms": "C 0.00 0.00 0.00; Mo 1.78 -1.08 0.42; Mo -1.78 1.07 0.43; Mo 0.36 1.38 -1.69; Mo -0.36 -1.39 -1.69; Mo 0.00 0.00 2.23; Mo -1.19 -1.87 0.64; Mo 1.19 1.86 0.65; Mo 1.53 -0.50 -3.21; Mo -1.53 0.50 -3.21; Mo 3.31 0.65 -1.48; Mo -3.31 -0.65 -1.48; Mo -0.57 3.76 -0.15; Mo -1.05 2.91 2.21; Mo 0.57 -3.76 -0.14; Mo 1.06 -2.92 2.21; Mo 3.13 0.85 2.00; Mo -3.13 -0.85 2.00; Mo -2.49 2.51 -1.71; Mo 2.49 -2.51 -1.71; Mo -1.03 -2.00 3.66; Mo 1.04 1.99 3.67; Mo 2.00 -0.99 3.70; Mo -2.00 0.99 3.70; Mo -4.47 1.25 -0.16; Mo 4.47 -1.25 -0.16; Mo -2.49 -2.48 -3.17; Mo 2.49 2.49 -3.17; Mo 0.49 -3.53 -3.14; Mo -0.49 3.52 -3.15; Mo 1.66 4.29 -1.46; Mo -1.66 -4.29 -1.45; Mo -3.71 -3.05 0.65; Mo 3.71 3.05 0.65; Mo 1.85 4.11 1.99; Mo -1.84 -4.12 1.99; Mo -3.96 2.10 2.20; Mo 3.96 -2.10 2.19; Mo -0.50 -1.50 -4.75; Mo 0.49 1.50 -4.75; Mo 0.00 0.00 5.27; Mo -3.41 4.04 0.26; Mo 3.41 -4.04 0.26; Mo -4.50 1.45 -3.14; Mo 4.50 -1.46 -3.14; Mo -3.49 -0.51 -4.70; Mo 3.49 0.51 -4.70; Mo 2.49 -2.50 -4.76; Mo -2.50 2.50 -4.76; Mo 4.59 3.56 -1.67; Mo -4.59 -3.56 -1.66; Mo -3.00 -1.00 5.22; Mo 3.00 0.99 5.22; Mo 1.00 -2.99 5.26; Mo -0.99 2.98 5.27; Mo 3.95 2.98 3.67; Mo -3.95 -2.99 3.67; Mo -4.98 0.00 3.68; Mo 0.00 4.98 3.68; Mo -3.00 4.01 3.68; Mo 3.00 -4.01 3.68; Mo -3.47 4.49 -3.16; Mo 3.47 -4.49 -3.17; Mo 1.50 -0.50 -6.31; Mo -1.50 0.50 -6.32; Mo 1.50 4.47 -4.69; Mo -1.50 -4.47 -4.69; Mo 1.98 3.98 5.21; Mo -1.98 -3.99 5.22; Mo -3.98 2.00 5.26; Mo 3.99 -2.00 5.26; Mo -1.00 -1.99 6.81; Mo 1.00 1.99 6.82; Mo 2.00 -1.00 6.83; Mo -1.99 0.99 6.83; Mo 0.50 -3.50 -6.29; Mo 2.49 2.49 -6.30; Mo -0.50 3.49 -6.30; Mo -2.49 -2.49 -6.30; Mo -4.98 4.98 2.20; Mo 4.49 3.49 -4.73; Mo -4.49 -3.49 -4.74; Mo -4.48 1.49 -6.29; Mo 4.48 -1.50 -6.30; Mo -0.50 -1.50 -7.86; Mo 0.50 1.49 -7.90; Mo 0.01 -0.01 8.42; Mo 3.98 2.99 6.81; Mo 0.00 4.97 6.81; Mo -4.98 -0.01 6.81; Mo -2.99 3.98 6.82; Mo -3.98 -2.99 6.82; Mo 3.00 -3.99 6.82; Mo -3.49 4.49 -6.30; Mo 3.48 -4.48 -6.30; Mo -3.49 -0.50 -7.85; Mo 3.49 0.50 -7.85; Mo 2.49 -2.48 -7.90; Mo -2.50 2.50 -7.90; Mo -4.98 4.98 5.27; Mo -2.99 -1.00 8.36; Mo 2.99 1.00 8.37; Mo 1.00 -3.00 8.38; Mo -1.00 2.99 8.42; Mo -1.49 -4.48 -7.85; Mo 2.00 3.98 8.36; Mo -1.99 -3.98 8.37; Mo -3.98 1.98 8.38; Mo 3.98 -2.00 8.42; Mo 1.49 -0.50 -9.44; Mo -1.49 0.54 -9.45; Mo 1.50 -5.48 -7.84; Mo 4.48 3.49 -7.86; Mo 2.47 2.49 -9.43; Mo 0.52 -3.49 -9.43; Mo -0.50 3.45 -9.44; Mo -2.51 -2.49 -9.43; Mo -1.00 -1.98 9.94; Mo 0.96 1.98 9.96; Mo 2.00 -1.00 9.96; Mo -1.95 1.00 9.97; Mo 5.48 -3.50 -7.90; Mo 4.48 -1.53 -9.44; Mo -4.97 4.97 8.42; Mo 3.49 -4.45 -9.45; Mo 5.50 1.49 -9.43; Mo -0.61 -1.56 -10.92; Mo 0.01 4.95 9.95; Mo -4.97 -0.03 9.95; Mo -2.99 3.98 9.95; Mo 3.99 3.00 9.95; Mo 3.03 -3.99 9.96; Mo -4.02 -3.00 9.96; Mo 0.65 1.34 -11.11; Mo -3.49 -0.50 -10.89; Mo -3.49 -5.48 -9.43; Mo 3.59 0.57 -10.92; Mo 2.34 -2.34 -11.11; Mo 0.16 -0.16 11.63; Mo -2.65 2.64 -11.11; Mo -2.99 -1.00 11.41; Mo -1.39 -4.42 -10.92; Mo 0.94 -3.10 11.43; Mo 3.06 1.10 11.43; Mo -1.14 3.13 11.63; Mo -1.92 -3.89 11.43; Mo 2.00 3.98 11.41; Mo 4.38 3.42 -10.92; Mo -4.05 1.88 11.43; Mo 1.49 -5.48 -10.89; Mo 3.84 -1.85 11.63; Mo -1.56 0.74 -12.45; Mo -0.44 3.24 -12.45; Mo 5.63 -3.64 -11.11; Mo -1.74 0.93 12.97; Mo 0.75 2.04 12.97; Mo -2.57 -2.07 -12.84; Mo 4.54 -1.74 -12.45; Mo 2.41 2.91 -12.84; Mo 0.57 -3.91 -12.84; Mo -4.83 4.82 11.63; Mo 3.42 -4.24 -12.45; Mo -4.23 -2.94 12.97; Mo 5.55 1.07 -12.84; Mo 3.24 5.91 12.97"}, "run_times": ["relaxations with the learned potential PET-MAD, which propose the guest's sites, 3 runs (128 to 164 atoms): 76 to 955 s each on 16 vCPUs (AMD EPYC).", "r²SCAN relaxation, 3 runs (128 to 129 atoms): 161 to 282 s each on 8 vCPUs (AMD EPYC).", "r²SCAN single point, with a search for lower electronic states, in the DFT code, 2 runs (128 to 164 atoms): 340 to 1,461 s each on 16 vCPUs (AMD EPYC).", "r²SCAN single point, with a search for lower electronic states, in the DFT code, 20 runs (129 to 165 atoms): 35 to 82 s each on one H200.", "r²SCAN single point, with a search for lower electronic states, in the DFT code, 2 runs (128 to 165 atoms): 37 to 92 s each on one H100.", "PBEsol stresses of the perfect crystal, for its lattice, in the DFT code (1 atoms): 5 s on 16 vCPUs (AMD EPYC).", "PBEsol single point, with a search for lower electronic states, in the DFT code, 4 runs (129 to 165 atoms): 225 to 2,156 s each on 16 vCPUs (AMD EPYC, Intel Xeon).", "PBEsol single point, with a search for lower electronic states, in the DFT code, 3 runs (128 to 164 atoms): 23 to 39 s each on one H200.", "RPBE stresses of the perfect crystal, for its lattice, in the DFT code (1 atoms): 4 s on 16 vCPUs (AMD EPYC).", "RPBE single point, with a search for lower electronic states, in the DFT code, 4 runs (129 to 165 atoms): 192 to 3,679 s each on 16 vCPUs (AMD EPYC, Intel Xeon).", "RPBE single point, with a search for lower electronic states, in the DFT code, 3 runs (128 to 164 atoms): 22 to 50 s each on one H200.", "r²SCAN relaxation, 42 runs (163 to 165 atoms): 345 to 4,168 s each on 16 vCPUs (AMD EPYC, AMD EPYC 9755, Intel Xeon, Intel Xeon 6975P-C).", "r²SCAN relaxation, 2 runs (164 atoms): 28 to 37 s each on one H200.", "r²SCAN relaxation (164 atoms): 25 s on one H100.", "r²SCAN single point, with a search for lower electronic states, in the DFT code, in which at least one calculation stopped for want of memory, 2 runs: 165 to 353 s each on 16 vCPUs (Intel Xeon).", "r²SCAN single point, with a search for lower electronic states, in the DFT code, 2 runs (165 atoms): 2,497 to 4,158 s each on 32 vCPUs (Intel Xeon)."]}